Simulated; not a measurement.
{"formula": "AgAl", "space_group": "Pmmn", "property": "Bader charges", "method": {"name": "r²SCAN, with Bader's analysis of the density", "program": "our DFT code", "known_error": "In our tests on over 100 crystals, our DFT code's and VASP's mean charges of an element differed by 0.01 e in the median, and by about 0.3 e at most, in perchlorates, where our DFT code's match a calculation with all the electrons."}, "notes": ["A Bader charge is not an oxidation state: in a salt it's usually smaller, and in an alloy it also counts how the atoms share the space.", "Our own script averages the atoms' charges, and gives any maximum of the density on a bond between two like atoms of a non-metal or metalloid to those atoms.", "Electrons between the atoms, as in an electride, count as an atom's unless the density has a maximum there."], "structure": {"origin_choice": 2, "cell": {"a": 3.05, "b": 3.919, "c": 5.473}, "sites": [["Ag", "2a", 0.25, 0.25, 0.1409], ["Al", "2a", 0.25, 0.25, 0.6334]], "relaxed_in": "r²SCAN", "starting_structure": "a guess, made by putting other elements into another crystal's structure, and relaxing or resizing it with learned potentials"}, "values": {"mean_charges_e": {"Ag": -0.87, "Al": 0.87}, "mean_basin_volumes_Å3": {"Ag": 20.6, "Al": 12.1}}, "ground_state": {"method": "r²SCAN", "program": "our DFT code", "energy_above_hull_meV_per_atom": 0, "magnetic_order": "none"}, "run_times": {"this_property": ["Our DFT code, r²SCAN single point with Bader charges (4 atoms, 3,168 k-points): 21 s on 4 vCPUs (AMD EPYC)."]}}